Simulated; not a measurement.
{"step": "CHCHCC* → CCHCC* + H*", "face": "PtSi(011)", "method": "r²SCAN+rVV10 single points in two plane-wave PAW programs, our DFT code and VASP 6.6.1 (at 600 eV, mostly on its GW or hard potentials, with real-space projectors and from a rough start in RPBE), on a saddle and the minima on its two sides, as rev-vdW-DF2 made them from a learned potential's path. They share the slab of 96 atoms, the k-mesh and the smearing. Both values are without spin, so that they can be compared. rev-vdW-DF2 found no moment at the saddle, though r²SCAN may have a lower, magnetic state. The minima needn't be the lowest states of the reactants and products, and a star marks what is adsorbed. This tests the programs, and says nothing of the functional's own error.", "bonded": {"before": "C to 1 Pt and 1 Si; C to 1 Si", "top": "C to 1 Si; C to 1 Pt and 1 Si; H to 1 Si", "after": "C to 1 Si; C to 1 Pt and 1 Si; H to 1 Si"}, "top_above_the_minimum_before_it_eV": {"our DFT code": 1.684, "VASP": 1.685, "difference": "0.001 eV, 0.1% of their mean size"}, "top_above_the_minimum_after_it_eV": {"our DFT code": 1.23, "VASP": 1.231, "difference": "0.001 eV, 0.1% of their mean size"}, "run_times": ["r²SCAN+rVV10 single point on a slab in our DFT code, with a search for lower electronic states, 3 runs (102 atoms): 226 to 255 s each on 16 vCPUs (AMD EPYC, Intel Xeon)."]}